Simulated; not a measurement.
{"series": "Mo clusters on bare RuO₂(110)", "what_changes": "the number of atoms", "about": "These values are gathered from the members' own records, and the series may have further members that aren't given here. A pair of members is compared in the methods that have both. The methods disagree on it if two put it in opposite orders, each by more than any stated margin, and it's otherwise too close to tell if one is within that margin. Signs are counted likewise. A percentage is null where the mean size is within the margin. Agreement between methods doesn't show that they're right.", "quantities": [{"quantity": "heaped less flat, for the whole cluster (positive if flat is lower), in eV", "methods_and_checks": ["Slab DFT in our DFT code, on the lowest flat and heaped clusters that a search with learned potentials and DFT found. Each semilocal method relaxed those, and any hybrid's or VASP's values are single points. A positive binding is a gain. One that breaks or much stretches a bond of the slab counts as reacted, and is used only where no other was found, or where most clusters react. A cluster is heaped if an atom sits on top of others, or stands over 1.2 Å above one and clearly further from the slab, so an upright one counts. Any other is called flat, and can be tilted, puckered or even three-dimensional. Either may be a saddle. This method missed our own marks against measurements. In r²SCAN+rVV10, dimers' binding on metals had a median error of 47% (0.09 eV; always guessing the measured median gives 34%), too strong in 6 of 14, with the right sign in 10 of 11 changes over 0.1 eV. Lone atoms' binding, nearly all on metals, had a median error of 26% (0.53 eV; always guessing the measured median gives 15%), too strong in 21 of 26, with the right sign in 48 of 62 changes over 0.1 eV. Whether the flat cluster of six is the lower gave the observed wetting in 50 of 59 pairs, and wrongly said 'wets' in 9 and 'does not wet' in 0, while guessing that metals alone are wetted gets 50. No nitride, silica or passivated face was among these. The search can miss a form's lowest cluster, and the slab, its mesh or a sheet's cell can be too small. A search of twice the effort from another seed, on 25 random pairs whose surface mostly stays intact, ended over 0.1 eV lower for 8 of 129 structures and as much higher for 1 (by at most 1.2 eV, or 11% of that one's binding against free atoms). It found 6 forms that the first hadn't, and missed 3. With a denser mesh (and a metal one layer thicker) or a wider sheet, the binding per atom of 12 clusters of four against free atoms moved by at most 0.09 eV (2%). Heaped less flat moved by at most 0.11 eV (10% of its mean size), but for one case whose new search missed the lowest heap, by 2.0 eV."], "members": [{"member": "3 atoms", "note": "A reacted structure lies 3.8 eV lower in PBEsol. In r²SCAN+rVV10 and RPBE its lone adatom is another, from a wider search. Its own record lists doubts.", "PBEsol": 1.9, "r²SCAN+rVV10": 1.9}, {"member": "4 atoms", "note": "Its flat form's atoms differ in height by 0.9 Å, so that form isn't a level layer. A reacted structure lies 5.2 eV lower in PBEsol. In r²SCAN+rVV10 and RPBE its lone adatom is another, from a wider search. Its own record lists doubts.", "PBEsol": 0.49, "r²SCAN+rVV10": 0.52}, {"member": "5 atoms", "note": "A reacted structure lies 4.7 eV lower in PBEsol. In r²SCAN+rVV10 and RPBE its lone adatom is another, from a wider search. Its own record lists doubts.", "PBEsol": -0.62, "r²SCAN+rVV10": -0.48}, {"member": "6 atoms", "note": "Its flat form's atoms differ in height by 0.9 Å, so that form isn't a level layer. A reacted structure lies 5.8 eV lower in PBEsol. In r²SCAN+rVV10 and RPBE its lone adatom is another, from a wider search. Its own record lists doubts.", "PBEsol": 0.31, "r²SCAN+rVV10": 0.17, "RPBE": -0.16}], "agreement": {"margin": 0.05, "all methods": {"on_each_member's_sign": {"agree": 3, "disagree": 1}, "on_each_pair's_order": {"agree": 6, "disagree": 0}}, "r²SCAN+rVV10 against PBEsol": {"on_each_member's_sign": {"agree": 4, "disagree": 0}, "on_each_pair's_order": {"agree": 6, "disagree": 0}, "mean_difference": 0.0075, "mean_absolute_difference_as_percent_of_the_mean_size": 9.3, "mean_absolute_difference_in_changes_between_members_as_percent_of_their_mean_size": 11.2}}}, {"quantity": "energy per atom over the bulk metal, in eV", "methods_and_checks": ["Slab DFT in our DFT code, on the lowest flat and heaped clusters that a search with learned potentials and DFT found. Each semilocal method relaxed those, and any hybrid's or VASP's values are single points. A positive binding is a gain. One that breaks or much stretches a bond of the slab counts as reacted, and is used only where no other was found, or where most clusters react. A cluster is heaped if an atom sits on top of others, or stands over 1.2 Å above one and clearly further from the slab, so an upright one counts. Any other is called flat, and can be tilted, puckered or even three-dimensional. Either may be a saddle. This method missed our own marks against measurements. In r²SCAN+rVV10, dimers' binding on metals had a median error of 47% (0.09 eV; always guessing the measured median gives 34%), too strong in 6 of 14, with the right sign in 10 of 11 changes over 0.1 eV. Lone atoms' binding, nearly all on metals, had a median error of 26% (0.53 eV; always guessing the measured median gives 15%), too strong in 21 of 26, with the right sign in 48 of 62 changes over 0.1 eV. Whether the flat cluster of six is the lower gave the observed wetting in 50 of 59 pairs, and wrongly said 'wets' in 9 and 'does not wet' in 0, while guessing that metals alone are wetted gets 50. No nitride, silica or passivated face was among these. The search can miss a form's lowest cluster, and the slab, its mesh or a sheet's cell can be too small. A search of twice the effort from another seed, on 25 random pairs whose surface mostly stays intact, ended over 0.1 eV lower for 8 of 129 structures and as much higher for 1 (by at most 1.2 eV, or 11% of that one's binding against free atoms). It found 6 forms that the first hadn't, and missed 3. With a denser mesh (and a metal one layer thicker) or a wider sheet, the binding per atom of 12 clusters of four against free atoms moved by at most 0.09 eV (2%). Heaped less flat moved by at most 0.11 eV (10% of its mean size), but for one case whose new search missed the lowest heap, by 2.0 eV."], "members": [{"member": "3 atoms", "note": "A reacted structure lies 3.8 eV lower in PBEsol. In r²SCAN+rVV10 and RPBE its lone adatom is another, from a wider search. Its own record lists doubts.", "PBEsol": 0.77, "r²SCAN+rVV10": 0.78}, {"member": "4 atoms", "note": "Its flat form's atoms differ in height by 0.9 Å, so that form isn't a level layer. A reacted structure lies 5.2 eV lower in PBEsol. In r²SCAN+rVV10 and RPBE its lone adatom is another, from a wider search. Its own record lists doubts.", "PBEsol": 0.91, "r²SCAN+rVV10": 0.87}, {"member": "5 atoms", "note": "A reacted structure lies 4.7 eV lower in PBEsol. In r²SCAN+rVV10 and RPBE its lone adatom is another, from a wider search. Its own record lists doubts.", "PBEsol": 0.76, "r²SCAN+rVV10": 0.69}, {"member": "6 atoms", "note": "Its flat form's atoms differ in height by 0.9 Å, so that form isn't a level layer. A reacted structure lies 5.8 eV lower in PBEsol. In r²SCAN+rVV10 and RPBE its lone adatom is another, from a wider search. Its own record lists doubts.", "PBEsol": 0.87, "r²SCAN+rVV10": 0.83, "RPBE": 0.95}], "agreement": {"margin": 0.04, "all methods": {"on_each_member's_sign": {"agree": 4, "disagree": 0}, "on_each_pair's_order": {"agree": 4, "disagree": 0, "too_close_to_tell": 2}}, "r²SCAN+rVV10 against PBEsol": {"on_each_member's_sign": {"agree": 4, "disagree": 0}, "on_each_pair's_order": {"agree": 4, "disagree": 0, "too_close_to_tell": 2}, "mean_difference": -0.035, "mean_absolute_difference_as_percent_of_the_mean_size": 4.8, "mean_absolute_difference_in_changes_between_members_as_percent_of_their_mean_size": 43.6}}}, {"quantity": "binding of the last atom, against a lone adatom, in eV", "methods_and_checks": ["Slab DFT in our DFT code, on the lowest flat and heaped clusters that a search with learned potentials and DFT found. Each semilocal method relaxed those, and any hybrid's or VASP's values are single points. A positive binding is a gain. One that breaks or much stretches a bond of the slab counts as reacted, and is used only where no other was found, or where most clusters react. A cluster is heaped if an atom sits on top of others, or stands over 1.2 Å above one and clearly further from the slab, so an upright one counts. Any other is called flat, and can be tilted, puckered or even three-dimensional. Either may be a saddle. This method missed our own marks against measurements. In r²SCAN+rVV10, dimers' binding on metals had a median error of 47% (0.09 eV; always guessing the measured median gives 34%), too strong in 6 of 14, with the right sign in 10 of 11 changes over 0.1 eV. Lone atoms' binding, nearly all on metals, had a median error of 26% (0.53 eV; always guessing the measured median gives 15%), too strong in 21 of 26, with the right sign in 48 of 62 changes over 0.1 eV. Whether the flat cluster of six is the lower gave the observed wetting in 50 of 59 pairs, and wrongly said 'wets' in 9 and 'does not wet' in 0, while guessing that metals alone are wetted gets 50. No nitride, silica or passivated face was among these. The search can miss a form's lowest cluster, and the slab, its mesh or a sheet's cell can be too small. A search of twice the effort from another seed, on 25 random pairs whose surface mostly stays intact, ended over 0.1 eV lower for 8 of 129 structures and as much higher for 1 (by at most 1.2 eV, or 11% of that one's binding against free atoms). It found 6 forms that the first hadn't, and missed 3. With a denser mesh (and a metal one layer thicker) or a wider sheet, the binding per atom of 12 clusters of four against free atoms moved by at most 0.09 eV (2%). Heaped less flat moved by at most 0.11 eV (10% of its mean size), but for one case whose new search missed the lowest heap, by 2.0 eV."], "members": [{"member": "4 atoms", "note": "Its flat form's atoms differ in height by 0.9 Å, so that form isn't a level layer. A reacted structure lies 5.2 eV lower in PBEsol. In r²SCAN+rVV10 and RPBE its lone adatom is another, from a wider search. Its own record lists doubts.", "PBEsol": 0.39, "r²SCAN+rVV10": 0.32}, {"member": "5 atoms", "note": "A reacted structure lies 4.7 eV lower in PBEsol. In r²SCAN+rVV10 and RPBE its lone adatom is another, from a wider search. Its own record lists doubts.", "PBEsol": 1.53, "r²SCAN+rVV10": 1.46}, {"member": "6 atoms", "note": "Its flat form's atoms differ in height by 0.9 Å, so that form isn't a level layer. A reacted structure lies 5.8 eV lower in PBEsol. In r²SCAN+rVV10 and RPBE its lone adatom is another, from a wider search. Its own record lists doubts.", "PBEsol": 0.25, "r²SCAN+rVV10": -0.11}], "agreement": {"margin": 0.05, "r²SCAN+rVV10 against PBEsol": {"on_each_member's_sign": {"agree": 2, "disagree": 1}, "on_each_pair's_order": {"agree": 3, "disagree": 0}, "mean_difference": -0.167, "mean_absolute_difference_as_percent_of_the_mean_size": 23.0, "mean_absolute_difference_in_changes_between_members_as_percent_of_their_mean_size": 22.7}}}]}